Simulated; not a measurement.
{"material": "Fm-3m Cs₂SnCl₆(111) on P6₃/mmc GaSe(0001)", "family": "junctions of semiconductors and insulators", "design": {"substrate": "GaSe P6_3/mmc", "film": "Cs2SnCl6", "fit": 1}, "method": "One abrupt interface between two stoichiometric slabs in vacuum, at 0 K, with the film strained to the substrate. Indices are on the axes of each space group's standard setting. Each crystal was relaxed beforehand in r²SCAN+rVV10 in VASP. The learned potential PET-MAD ranked its faces and endings, and with D3 chose the arrangement, and but for magnetic metals and some other magnets set the film's thinning and inner displacements and each slab's far face, which DFT holds as they are. r²SCAN+rVV10 in our DFT code (PAW, 480 eV, dipole correction) relaxed up to 6 Å on each side of the interface, and the same atoms of each slab alone, for up to three pairs of endings. The values are those of the pair with the highest work of separation less the cost of its two cuts, which is the potential's less what the bare slabs gain in DFT. Band edges are those of the unstrained bulk crystals in HSE06, plus any spin–orbit shift from r²SCAN in VASP, lined up by the atoms' potentials in each slab's middle, and followed to the interface along any field there.", "check_against_measurements": {"summary": "The valence offsets were compared with published measurements on 103 pairs, whatever face was measured, and the conduction offsets on 40, many of them derived from measured gaps. They were 0.91 and 0.93 eV off (root mean square). Half of the valence offsets were within 0.38 eV, but 19 missed by over 1 eV, and the worst by 3.9 eV. Sorted afterwards, those with a face that is said to be made neutral by a partly filled plane, or with a warning of a field, did no better than predicting no change, and those with a gap of over 6 eV were about 1.2 eV off. The work and the dipole are unchecked. About a fifth of the library was added after this comparison: most of its magnets, ordered alloys and semimetals, every crystal of over 24 atoms, and those with Pr, Nd or a noble gas.", "properties": {"valence offset": {"bar": "missed, with a mean error in a change of 0.92 eV, against a bar of 0.35 and 1.76 for predicting no change", "least_change_taken_as_resolved": "0.95 eV"}, "conduction offset": {"bar": "missed, with a mean error in a change of 0.70 eV, against a bar of 0.35 and 1.42 for predicting no change", "least_change_taken_as_resolved": "0.95 eV"}}}, "known_limit": "Our DFT code often warns that a k-mesh, which is shifted off Γ, lacks the crystal's symmetry. For 107 bulk crystals with that warning, the HSE06 gaps were within 0.1 eV of VASP's. Its effect on the slabs is untested.", "warnings": ["Nothing tests how far the two crystals would react in time, or whether this interface could be grown. Other faces, endings or oxygen contents can give very different values."], "substrate": {"formula": "GaSe", "space_group": "P6_3/mmc", "lattice_lengths_A": [3.757, 3.757, 16.024], "face": "(0001)", "cells_in_the_ending": 1, "outer_planes_before_relaxing": "Se, Ga at 1.2 Å", "on_the_relaxed_bare_face": "each element's outermost atom lies at a depth of 0.0 Å for Se and 1.2 Å for Ga", "hse06_gap_eV": 1.79, "r2scan_rvv10_gap_without_spin_orbit_coupling_eV": 1.41, "spin_orbit_coupling_included": true, "bare_ionisation_energy_eV": 5.44, "bare_electron_affinity_eV": 3.64}, "film": {"formula": "Cs2SnCl6", "space_group": "Fm-3m", "lattice_lengths_A": [10.288, 10.288, 10.288], "face": "(111)", "cells_in_the_ending": 1, "outer_planes_before_relaxing": "CsCl₃, Sn at 1.5 Å, CsCl₃ at 2.9 Å", "on_the_relaxed_bare_face": "each element's outermost atom lies at a depth of 0.0 Å for Cl, 0.1 Å for Cs and 1.4 Å for Sn", "note": "The lattice lengths are the unstrained crystal's, and the bare levels the strained film's.", "hse06_gap_eV": 3.92, "r2scan_rvv10_gap_without_spin_orbit_coupling_eV": 3.06, "spin_orbit_coupling_included": true, "bare_ionisation_energy_eV": 7.76, "bare_electron_affinity_eV": 3.84}, "fit": "1 cell of Cs₂SnCl₆(111) on 4 of GaSe(0001), with [1-10] along [11-20], in 48.9 Å² and 84 atoms; the film is strained by +3.3% and +3.3% in the plane and −1.6% along its normal", "values": {"valence_offset_eV": -2.42, "conduction_offset_eV": -0.29, "work_of_separation_J_per_m2": 0.22, "shortest_distance_across_A": 3.77, "interface_dipole_eV": -0.09, "alignment": "staggered (type II), with the lower conduction edge in Cs₂SnCl₆ and the higher valence edge in GaSe"}, "standard_errors": {}, "definitions": {"valence_offset_eV": "The film's valence edge less the substrate's.", "conduction_offset_eV": "The film's conduction edge less the substrate's.", "work_of_separation_J_per_m2": "The energy to part the interface into two relaxed slabs, with the film still strained.", "shortest_distance_across_A": "The shortest distance between an atom of the substrate and one of the film.", "interface_dipole_eV": "How far joining raises the film's levels against the substrate's, from where a common vacuum level puts them."}, "search": ["the learned potential PET-MAD, with D3's dispersion, relaxed 32 placings, and has a work of separation of 0.24 J/m² for this one", "GaSe ends, before relaxing and in one cell of its face, in Se, Ga at 1.2 Å", "Cs₂SnCl₆ ends, before relaxing and in one cell of its face, in CsCl₃, Sn at 1.5 Å, CsCl₃ at 2.9 Å"], "other_endings": [], "bonding": "shortest distance across 3.77 Å (Cl–Se, the film's atom first); contacts within 1.17 times their covalent radii and 0.7 Å of both atoms' shortest: Cs–Se 6.1 per nm² at 3.96–3.99 Å", "structure": {"cell_A": [[7.515, 0.0, 0.0], [-3.757, 6.508, 0.0], [0.0, 0.0, 57.6]], "symbols": "Se Ga Ga Se Se Ga Ga Se Se Ga Ga Se Se Ga Ga Se Se Ga Ga Se Se Ga Ga Se Se Ga Ga Se Se Ga Ga Se Se Ga Ga Se Se Ga Ga Se Se Ga Ga Se Se Ga Ga Se Cs Cl Cl Cl Sn Cl Cl Cl Cs Cs Cl Cl Cl Sn Cl Cl Cl Cs Cs Cl Cl Cl Sn Cl Cl Cl Cs Cs Cl Cl Cl Sn Cl Cl Cl Cs", "substrate_atoms": 48, "positions_from_the_learned_potential_A": [[-0.0, 2.17, 6.59], [1.88, 1.09, 7.75], [1.88, 1.08, 10.19], [0.0, 2.17, 11.35], [1.88, 1.08, 14.61], [0.0, 2.17, 15.77], [0.0, 2.17, 18.21], [1.88, 1.08, 19.37], [0.0, 2.17, 22.63], [1.88, 1.08, 23.79], [1.87, 1.09, 26.23], [-0.0, 2.17, 27.4], [-1.88, 5.43, 6.59], [-0.0, 4.34, 7.75], [0.0, 4.34, 10.19], [-1.88, 5.42, 11.35], [0.0, 4.34, 14.61], [-1.88, 5.42, 15.77], [-1.88, 5.42, 18.21], [0.0, 4.34, 19.37], [-1.88, 5.42, 22.63], [-0.0, 4.34, 23.79], [0.0, 4.32, 26.23], [-1.88, 5.43, 27.38], [3.76, 2.17, 6.59], [5.63, 1.09, 7.75], [5.64, 1.08, 10.19], [3.76, 2.17, 11.35], [5.64, 1.08, 14.61], [3.76, 2.17, 15.77], [3.76, 2.17, 18.21], [5.64, 1.08, 19.37], [3.76, 2.17, 22.63], [5.63, 1.08, 23.79], [5.65, 1.09, 26.23], [3.76, 2.17, 27.38], [1.88, 5.43, 6.59], [3.76, 4.34, 7.75], [3.76, 4.34, 10.19], [1.88, 5.42, 11.35], [3.76, 4.34, 14.61], [1.88, 5.42, 15.77], [1.88, 5.42, 18.21], [3.76, 4.34, 19.37], [1.88, 5.42, 22.63], [3.76, 4.34, 23.78], [3.76, 4.34, 26.21], [1.88, 5.42, 27.38], [3.78, 0.05, 50.93], [1.77, 3.23, 51.01], [-1.73, 3.24, 51.0], [0.01, 0.21, 51.01], [0.01, 2.23, 49.63], [5.79, 1.23, 48.19], [1.74, 1.22, 48.19], [0.02, 4.23, 48.19], [3.77, 4.4, 48.14], [0.02, 2.22, 45.14], [-2.0, 5.4, 45.11], [2.03, 5.41, 45.11], [3.77, 2.38, 45.11], [3.77, 4.39, 43.71], [2.02, 3.39, 42.31], [5.52, 3.38, 42.31], [3.78, 6.41, 42.3], [3.77, 0.05, 42.28], [3.77, 4.39, 39.29], [5.52, 1.06, 39.27], [2.03, 1.07, 39.27], [0.01, 4.55, 39.27], [3.77, 0.06, 37.86], [-1.74, 5.56, 36.46], [1.76, 5.55, 36.46], [3.78, 2.07, 36.46], [0.01, 2.22, 36.44], [3.78, 0.03, 33.46], [1.75, 3.2, 33.38], [-1.71, 3.2, 33.38], [0.01, 0.2, 33.39], [0.01, 2.19, 31.94], [5.77, 1.18, 30.57], [1.77, 1.17, 30.57], [0.02, 4.22, 30.56], [3.78, 4.36, 30.73]], "relaxed_positions_A": [[-0.0, 2.17, 6.59], [1.88, 1.09, 7.75], [1.88, 1.08, 10.19], [0.0, 2.17, 11.35], [1.88, 1.08, 14.61], [0.0, 2.17, 15.77], [0.0, 2.17, 18.21], [1.88, 1.08, 19.37], [0.0, 2.17, 22.63], [1.88, 1.08, 23.79], [1.87, 1.09, 26.22], [0.0, 2.17, 27.39], [-1.88, 5.43, 6.59], [-0.0, 4.34, 7.75], [0.0, 4.34, 10.19], [-1.88, 5.42, 11.35], [0.0, 4.34, 14.61], [-1.88, 5.42, 15.77], [-1.88, 5.42, 18.21], [0.0, 4.34, 19.37], [-1.88, 5.42, 22.63], [0.0, 4.34, 23.79], [0.0, 4.32, 26.22], [-1.88, 5.42, 27.37], [3.76, 2.17, 6.59], [5.63, 1.09, 7.75], [5.64, 1.08, 10.19], [3.76, 2.17, 11.35], [5.64, 1.08, 14.61], [3.76, 2.17, 15.77], [3.76, 2.17, 18.21], [5.64, 1.08, 19.37], [3.76, 2.17, 22.63], [5.64, 1.08, 23.79], [5.65, 1.09, 26.22], [3.76, 2.17, 27.37], [1.88, 5.43, 6.59], [3.76, 4.34, 7.75], [3.76, 4.34, 10.19], [1.88, 5.42, 11.35], [3.76, 4.34, 14.61], [1.88, 5.42, 15.77], [1.88, 5.42, 18.21], [3.76, 4.34, 19.37], [1.88, 5.42, 22.63], [3.76, 4.34, 23.78], [3.76, 4.34, 26.2], [1.88, 5.42, 27.37], [3.78, 0.04, 50.89], [1.77, 3.22, 50.97], [-1.73, 3.23, 50.97], [0.0, 0.19, 50.98], [0.01, 2.21, 49.59], [5.79, 1.22, 48.16], [1.74, 1.2, 48.15], [0.02, 4.21, 48.15], [3.77, 4.38, 48.1], [0.01, 2.21, 45.1], [-2.0, 5.39, 45.08], [2.03, 5.39, 45.08], [3.77, 2.36, 45.08], [3.77, 4.38, 43.67], [2.02, 3.38, 42.27], [5.52, 3.36, 42.27], [3.78, 6.4, 42.27], [3.77, 0.04, 42.25], [3.77, 4.38, 39.26], [5.52, 1.05, 39.23], [2.03, 1.05, 39.23], [0.01, 4.53, 39.23], [3.77, 0.04, 37.83], [-1.74, 5.55, 36.43], [1.76, 5.53, 36.43], [3.78, 2.06, 36.42], [0.01, 2.21, 36.4], [3.77, 0.03, 33.4], [1.75, 3.19, 33.39], [-1.72, 3.2, 33.39], [0.01, 0.19, 33.39], [0.01, 2.19, 31.95], [5.77, 1.18, 30.58], [1.77, 1.17, 30.58], [0.01, 4.22, 30.57], [3.77, 4.36, 30.7]], "largest_force_eV_per_A": 0.042}, "run_times": ["structure search with the learned potential PET-MAD and D3 (84 atoms): 120 s on 16 vCPUs (AMD EPYC).", "r²SCAN+rVV10 potentials and edges of a bulk crystal in our DFT code, 2 runs (8 to 9 atoms): 6 to 7 s each on 16 vCPUs (AMD EPYC, Intel Xeon).", "HSE06 band edges of a bulk crystal in our DFT code, 2 runs (8 to 9 atoms): 7 to 10 s each on 16 vCPUs (AMD EPYC).", "r²SCAN+rVV10 relaxation of a slab in our DFT code, 3 runs (36 to 84 atoms): 46 to 259 s each on 16 vCPUs (Intel Xeon).", "r²SCAN+rVV10 single point of a slab in our DFT code, 3 runs (36 to 84 atoms): 28 to 144 s each on 16 vCPUs (Intel Xeon)."]}